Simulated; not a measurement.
{"material": "Cmcm TaB(111) on P-3m1 Ge₂As₂Te₅(0001)", "family": "metals on semiconductors and insulators", "design": {"substrate": "Ge2As2Te5", "film": "TaB", "fit": 1}, "method": "One abrupt interface between two stoichiometric slabs in vacuum, at 0 K, with the film strained to the substrate. Each crystal was relaxed beforehand in r²SCAN+rVV10 in VASP. The learned potential PET-MAD ranked its faces and endings, and with D3 chose the arrangement, and but for a ferromagnet set the film's thinning and inner displacements and each slab's far face, which DFT holds as they are. r²SCAN+rVV10 in our DFT code (PAW, 480 eV, dipole correction) relaxed up to 6 Å on each side of the interface, and the same atoms of each slab alone, for up to three pairs of endings. The values are those of the pair with the highest work of separation less what its two cuts cost in the potential. Band edges are those of the unstrained bulk crystals in HSE06, plus any spin–orbit shift from r²SCAN in VASP, lined up by the atoms' potentials in each slab's middle, and followed to the interface along any field there.", "check_against_measurements": {"summary": "The barriers were compared with published measurements on 249 pairs, whatever face was measured and with a pair's two barriers related by its measured gap, and were 0.45 eV off for electrons and 0.53 for holes (root mean square), with the largest misses on wide gaps. Their differences between two substrates under one metal beat predicting none, though for electrons only narrowly without the gaps of over 5 eV, but those between two metals on one substrate didn't: they were 0.44 eV off against 0.38, though 70% of those measured at 0.2 eV or more had the right sign. The works were compared with those of 62 pairs, mostly from liquid drops on ceramics or glass and then raised by 28% (the median by which the solid metals' calculated surface energies exceed their liquids' measured surface tensions), and were 0.76 J/m² too high on average, most of all on nitrides, SiC and diamond, and their differences were worse than predicting none (1.04 against 0.54 J/m²). The dipole is unchecked. Where two metals' barriers were calculated to differ by 0.65 eV or more, the measured difference was typically a third of that, so a ranking of metals is the calculation's, and may not hold in real contacts. The 25 electron barriers that were calculated at 0.6 eV or less, with 1.5 eV or more for holes, were 0.5 eV too low on average. About a fifth of the library was added after this comparison: most of its magnets, ordered alloys and semimetals, every crystal of over 24 atoms, and those with Pr, Nd or a noble gas. Eleven electron barriers with those metals, seven of them Cr's, were then 0.77 eV off, or 0.43 without Cr on BN, which was 2.2 eV too low. Three more were stopped unfinished.", "properties": {"electron barrier": {"bar": "missed, with an error in a change of substrate of 0.63 eV, against a bar of 0.40 and 1.31 for predicting no change", "least_change_taken_as_resolved": "0.65 eV"}, "hole barrier": {"bar": "missed, with an error in a change of substrate of 0.80 eV, against a bar of 0.40 and 1.71 for predicting no change", "least_change_taken_as_resolved": "0.8 eV"}}, "failed": {"a barrier's change between two metals on one substrate": "an error of 0.44 eV, against a bar of 0.40 and 0.38 for predicting no change", "work of separation": "an error in a change of 1.04 J/m², against a bar of 0.45 and 0.54 for predicting no change"}}, "warnings": ["Spin–orbit coupling may close or invert Ge₂As₂Te₅'s gap, which these edges don't allow for, so they may be out by a few tenths of an eV.", "Nothing tests whether the two crystals would react, or whether this interface could be grown. Other faces, endings or oxygen contents can give very different values."], "caution": "Some of these results are doubtful; see the notes after them.", "substrate": {"formula": "Ge2As2Te5", "space_group": "P-3m1", "lattice_lengths_A": [4.111, 4.111, 16.885], "face": "(0001)", "cells_in_the_ending": 1, "outer_planes_before_relaxing": "Te, As at 1.5 Å", "hse06_gap_eV": 0.45, "spin_orbit_coupling_included": true, "bare_ionisation_energy_eV": 4.74, "bare_electron_affinity_eV": 4.29}, "film": {"formula": "TaB", "space_group": "Cmcm", "lattice_lengths_A": [3.273, 8.664, 3.15], "face": "(111)", "cells_in_the_ending": 1, "outer_planes_before_relaxing": "TaB, TaB at 0.7 Å, TaB at 2.3 Å, TaB at 2.9 Å", "bare_work_function_eV": 4.44}, "fit": "5 cells of TaB(111) on 7 of Ge₂As₂Te₅(0001), with [3-1-2] along [1-100], in 102.5 Å² and 246 atoms; the film is strained by +3.0% and −2.2% in the plane and +0.0% along its normal", "values": {"electron_barrier_eV": 0.04, "hole_barrier_eV": 0.42, "work_of_separation_J_per_m2": 1.45, "shortest_distance_across_A": 2.33, "interface_dipole_eV": 0.11}, "standard_errors": {"electron_barrier_eV": 0.2, "hole_barrier_eV": 0.2}, "definitions": {"electron_barrier_eV": "The substrate's conduction edge less the Fermi level.", "hole_barrier_eV": "The Fermi level less the substrate's valence edge.", "work_of_separation_J_per_m2": "The energy to part the interface into two relaxed slabs, with the film still strained.", "shortest_distance_across_A": "The shortest distance between an atom of the substrate and one of the film.", "interface_dipole_eV": "How far joining raises the film's levels against the substrate's, from where a common vacuum level puts them.", "standard_errors": "Rough allowances for tied endings, a field in a slab or charge in r²SCAN's bands. They aren't statistical, and leave out the method's own error."}, "search": ["the learned potential PET-MAD, with D3's dispersion, relaxed 32 placings, and has a work of separation of 1.72 J/m² for this one", "Ge₂As₂Te₅ ends, before relaxing and in one cell of its face, in Te, As at 1.5 Å", "TaB ends, before relaxing and in one cell of its face, in TaB, TaB at 0.7 Å, TaB at 2.3 Å, TaB at 2.9 Å"], "other_endings": [], "bonding": "shortest distance across 2.33 Å (B–Te, the film's atom first); contacts within 1.17 times their covalent radii and 0.7 Å of both atoms' shortest: B–Te 2.0 per nm² at 2.33–2.44 Å, Ta–As 1.0 per nm² at 2.72 Å, Ta–Te 13.7 per nm² at 2.79–3.26 Å", "structure": {"cell_A": [[0.0, 7.12, 0.0], [-14.389, -3.56, 0.0], [0.0, 0.0, 57.6]], "symbols": "Te As Te Ge Te Ge Te As Te Te As Te Ge Te Ge Te As Te Te As Te Ge Te Ge Te As Te Te As Te Ge Te Ge Te As Te Te As Te Ge Te Ge Te As Te Te As Te Ge Te Ge Te As Te Te As Te Ge Te Ge Te As Te Te As Te Ge Te Ge Te As Te Te As Te Ge Te Ge Te As Te Te As Te Ge Te Ge Te As Te Te As Te Ge Te Ge Te As Te Te As Te Ge Te Ge Te As Te Te As Te Ge Te Ge Te As Te Te As Te Ge Te Ge Te As Te B Ta Ta B B Ta Ta B B Ta Ta B B Ta Ta B B Ta Ta B B Ta Ta B B Ta Ta B B Ta Ta B B Ta Ta B B Ta Ta B B Ta Ta B B Ta Ta B B Ta Ta B B Ta Ta B B Ta Ta B B Ta Ta B B Ta Ta B B Ta Ta B B Ta Ta B B Ta Ta B B Ta Ta B B Ta Ta B B Ta Ta B B Ta Ta B B Ta Ta B B Ta Ta B B Ta Ta B B Ta Ta B B Ta Ta B B Ta Ta B", "substrate_atoms": 126, "positions_from_the_learned_potential_A": [[-10.28, 1.19, 6.52], [-12.33, 0.0, 8.09], [-12.33, 2.37, 9.91], [-10.28, 1.19, 11.61], [-12.33, -0.0, 13.38], [-12.33, 2.37, 15.16], [-10.28, 1.19, 16.86], [-12.33, -0.0, 18.72], [-12.33, 2.37, 20.26], [-10.28, 1.19, 23.39], [-12.33, -0.0, 24.93], [-12.33, 2.37, 26.79], [-10.28, 1.19, 28.49], [-12.33, -0.0, 30.27], [-12.33, 2.37, 32.04], [-10.3, 1.16, 33.88], [-12.29, -0.19, 35.55], [-12.18, 2.3, 37.54], [-6.17, 1.19, 6.52], [-8.22, 0.0, 8.09], [-8.22, 2.37, 9.91], [-6.17, 1.19, 11.61], [-8.22, -0.0, 13.38], [-8.22, 2.37, 15.16], [-6.17, 1.19, 16.86], [-8.22, -0.0, 18.72], [-8.22, 2.37, 20.26], [-6.17, 1.19, 23.39], [-8.22, -0.0, 24.93], [-8.22, 2.37, 26.79], [-6.17, 1.19, 28.49], [-8.22, -0.0, 30.27], [-8.22, 2.37, 32.04], [-6.21, 1.2, 33.85], [-8.21, -0.26, 35.59], [-8.13, 2.22, 37.43], [-8.22, 4.75, 6.52], [-10.28, 3.56, 8.09], [-10.27, -1.19, 9.91], [-8.22, 4.75, 11.61], [-10.28, 3.56, 13.38], [-10.28, -1.19, 15.16], [-8.22, 4.75, 16.86], [-10.28, 3.56, 18.72], [-10.28, -1.19, 20.26], [-8.22, 4.75, 23.39], [-10.28, 3.56, 24.93], [-10.28, -1.19, 26.79], [-8.22, 4.75, 28.49], [-10.28, 3.56, 30.27], [-10.28, -1.19, 32.04], [-8.28, 4.77, 33.82], [-10.24, 3.53, 35.32], [-10.27, -1.23, 37.23], [-2.05, 1.19, 6.52], [-4.11, 0.0, 8.09], [-4.11, 2.37, 9.91], [-2.06, 1.19, 11.61], [-4.11, -0.0, 13.38], [-4.11, 2.37, 15.16], [-2.06, 1.19, 16.86], [-4.11, -0.0, 18.72], [-4.11, 2.37, 20.26], [-2.06, 1.19, 23.39], [-4.11, -0.0, 24.93], [-4.11, 2.37, 26.79], [-2.06, 1.19, 28.49], [-4.11, -0.0, 30.27], [-4.11, 2.37, 32.04], [-2.07, 1.26, 33.76], [-4.13, -0.26, 35.67], [-4.09, 2.36, 37.14], [-4.11, 4.75, 6.52], [-6.17, 3.56, 8.09], [-6.16, -1.19, 9.91], [-4.11, 4.75, 11.61], [-6.17, 3.56, 13.38], [-6.17, -1.19, 15.16], [-4.11, 4.75, 16.86], [-6.17, 3.56, 18.72], [-6.17, -1.19, 20.26], [-4.11, 4.75, 23.39], [-6.17, 3.56, 24.93], [-6.17, -1.19, 26.79], [-4.11, 4.75, 28.49], [-6.17, 3.56, 30.27], [-6.17, -1.19, 32.04], [-4.16, 4.79, 33.82], [-6.17, 3.2, 35.69], [-5.76, -1.39, 37.63], [-12.33, -2.37, 6.52], [-14.39, -3.56, 8.09], [-14.38, -1.19, 9.91], [-12.33, -2.37, 11.61], [0.0, 0.0, 13.38], [-0.0, 2.37, 15.16], [-12.33, -2.37, 16.86], [0.0, 0.0, 18.72], [-0.0, 2.37, 20.26], [-12.33, -2.37, 23.39], [0.0, 0.0, 24.93], [-0.0, 2.37, 26.79], [-12.33, -2.37, 28.49], [0.0, 0.0, 30.27], [-0.0, 2.37, 32.04], [-12.28, -2.31, 33.82], [-0.02, 6.87, 35.55], [-0.34, 2.38, 37.56], [-14.39, 1.19, 6.52], [-2.05, 3.56, 8.09], [-2.05, 5.94, 9.91], [-14.39, 1.19, 11.61], [-2.06, 3.56, 13.38], [-2.06, 5.93, 15.16], [-14.39, 1.19, 16.86], [-2.06, 3.56, 18.72], [-2.06, 5.93, 20.26], [-14.39, 1.19, 23.39], [-2.06, 3.56, 24.93], [-2.06, 5.93, 26.79], [-14.39, 1.19, 28.49], [-2.06, 3.56, 30.27], [-2.06, 5.93, 32.04], [-14.36, 1.27, 33.8], [-2.2, 3.4, 35.36], [-1.99, 5.96, 37.13], [-11.47, 1.43, 51.08], [-0.92, 6.4, 50.93], [-12.41, 3.6, 50.48], [-13.27, 1.39, 50.47], [-10.51, 3.66, 48.97], [-11.38, 1.45, 48.76], [-14.28, 2.21, 48.34], [-12.28, 3.57, 48.14], [-12.38, 2.28, 46.78], [-10.37, 3.63, 46.6], [-13.26, -2.72, 46.14], [-14.13, 2.19, 45.95], [-11.36, -2.67, 44.6], [-12.23, 2.25, 44.41], [-0.73, 6.58, 43.95], [-13.1, -2.75, 43.77], [-13.22, 3.08, 42.42], [-11.21, -2.69, 42.19], [-11.23, 1.63, 41.77], [-0.6, 6.56, 41.58], [-12.2, -1.86, 40.15], [-13.09, 3.02, 40.1], [-13.06, 0.24, 39.55], [-11.01, 1.58, 39.5], [-8.59, 4.99, 51.08], [-12.43, -0.72, 50.93], [-9.53, 0.04, 50.48], [-10.39, -2.17, 50.47], [-7.63, 0.1, 48.97], [-8.5, 5.01, 48.76], [-11.4, -1.35, 48.34], [-9.4, 0.01, 48.14], [-9.5, -1.28, 46.78], [-7.5, 0.07, 46.6], [-10.38, 0.84, 46.14], [-11.25, -1.37, 45.95], [-8.48, 0.89, 44.6], [-9.35, -1.31, 44.41], [-12.24, -0.55, 43.94], [-10.23, 0.81, 43.76], [-10.34, -0.49, 42.39], [-8.34, 0.88, 42.2], [-8.36, -1.92, 41.8], [-12.09, -0.57, 41.56], [-9.35, 1.68, 40.17], [-10.18, -0.55, 40.03], [-10.17, 3.78, 39.46], [-8.18, -1.91, 39.53], [-5.71, 1.43, 51.08], [-9.55, 2.84, 50.93], [-6.65, 3.6, 50.48], [-7.51, 1.39, 50.47], [-4.75, 3.66, 48.97], [-5.63, 1.45, 48.76], [-8.52, 2.21, 48.34], [-6.52, 3.57, 48.14], [-6.63, 2.28, 46.78], [-4.62, 3.63, 46.6], [-7.51, 4.4, 46.14], [-8.38, 2.19, 45.95], [-5.6, 4.45, 44.6], [-6.47, 2.25, 44.41], [-9.36, 3.01, 43.94], [-7.35, 4.37, 43.76], [-7.46, 3.08, 42.39], [-5.46, 4.44, 42.21], [-5.48, 1.64, 41.79], [-9.23, 3.0, 41.54], [-6.5, 5.26, 40.23], [-7.32, 3.05, 40.04], [-7.3, 0.24, 39.54], [-5.31, 1.66, 39.53], [-2.83, 4.99, 51.08], [-6.67, -0.72, 50.93], [-3.78, 0.04, 50.48], [-4.64, 4.95, 50.47], [-1.87, 0.1, 48.97], [-2.75, 5.01, 48.76], [-5.64, -1.35, 48.34], [-3.64, 0.01, 48.14], [-3.75, 5.84, 46.78], [-1.74, 0.07, 46.6], [-4.63, 0.84, 46.14], [-5.5, 5.75, 45.95], [-2.72, 0.89, 44.6], [-3.6, 5.81, 44.41], [-6.48, -0.54, 43.95], [-4.47, 0.81, 43.77], [-4.58, -0.48, 42.4], [-2.58, 0.88, 42.21], [-2.61, 5.2, 41.79], [-6.35, -0.55, 41.57], [-3.58, 1.7, 40.18], [-4.45, -0.51, 40.06], [-4.44, 3.82, 39.56], [-2.45, 5.19, 39.5], [-14.35, -2.13, 51.08], [-3.79, 2.84, 50.93], [-0.9, 3.6, 50.48], [-1.76, 1.39, 50.47], [-13.38, 0.1, 48.97], [-14.26, -2.11, 48.76], [-2.77, 2.21, 48.34], [-0.77, 3.57, 48.14], [-0.87, 2.28, 46.78], [-13.25, 0.07, 46.6], [-1.75, 4.4, 46.14], [-2.62, 2.19, 45.95], [-14.24, 0.89, 44.6], [-0.72, 2.25, 44.41], [-3.61, 3.02, 43.95], [-1.6, 4.37, 43.77], [-1.71, 3.08, 42.41], [-14.09, 0.88, 42.2], [-14.12, -1.92, 41.78], [-3.47, 3.0, 41.58], [-0.7, 5.27, 40.16], [-1.59, 3.05, 40.07], [-1.55, 0.27, 39.56], [-13.86, -1.99, 39.52]], "relaxed_positions_A": [[-10.28, 1.19, 6.52], [-12.33, 0.0, 8.09], [-12.33, 2.37, 9.91], [-10.28, 1.19, 11.61], [-12.33, 0.0, 13.38], [-12.33, 2.37, 15.16], [-10.28, 1.19, 16.86], [-12.33, 0.0, 18.72], [-12.33, 2.37, 20.26], [-10.28, 1.19, 23.39], [-12.33, 0.0, 24.93], [-12.33, 2.37, 26.79], [-10.28, 1.19, 28.49], [-12.33, 0.0, 30.27], [-12.33, 2.37, 32.04], [-10.32, 1.22, 33.74], [-12.41, -0.16, 36.87], [-12.04, 2.45, 37.59], [-6.17, 1.19, 6.52], [-8.22, 0.0, 8.09], [-8.22, 2.37, 9.91], [-6.17, 1.19, 11.61], [-8.22, 0.0, 13.38], [-8.22, 2.37, 15.16], [-6.17, 1.19, 16.86], [-8.22, 0.0, 18.72], [-8.22, 2.37, 20.26], [-6.17, 1.19, 23.39], [-8.22, 0.0, 24.93], [-8.22, 2.37, 26.79], [-6.17, 1.19, 28.49], [-8.22, 0.0, 30.27], [-8.22, 2.37, 32.04], [-6.18, 1.17, 33.79], [-8.07, -0.38, 35.64], [-8.1, 2.13, 37.47], [-8.22, 4.75, 6.52], [-10.28, 3.56, 8.09], [-10.27, -1.19, 9.91], [-8.22, 4.75, 11.61], [-10.28, 3.56, 13.38], [-10.28, -1.19, 15.16], [-8.22, 4.75, 16.86], [-10.28, 3.56, 18.72], [-10.28, -1.19, 20.26], [-8.22, 4.75, 23.39], [-10.28, 3.56, 24.93], [-10.28, -1.19, 26.79], [-8.22, 4.75, 28.49], [-10.28, 3.56, 30.27], [-10.28, -1.19, 32.04], [-8.24, 4.8, 33.78], [-10.35, 3.51, 35.05], [-10.01, -1.32, 37.37], [-2.05, 1.19, 6.52], [-4.11, 0.0, 8.09], [-4.11, 2.37, 9.91], [-2.06, 1.19, 11.61], [-4.11, 0.0, 13.38], [-4.11, 2.37, 15.16], [-2.06, 1.19, 16.86], [-4.11, 0.0, 18.72], [-4.11, 2.37, 20.26], [-2.06, 1.19, 23.39], [-4.11, 0.0, 24.93], [-4.11, 2.37, 26.79], [-2.06, 1.19, 28.49], [-4.11, 0.0, 30.27], [-4.11, 2.37, 32.04], [-2.08, 1.24, 33.69], [-4.12, -0.35, 35.79], [-4.13, 2.32, 37.12], [-4.11, 4.75, 6.52], [-6.17, 3.56, 8.09], [-6.16, -1.19, 9.91], [-4.11, 4.75, 11.61], [-6.17, 3.56, 13.38], [-6.17, -1.19, 15.16], [-4.11, 4.75, 16.86], [-6.17, 3.56, 18.72], [-6.17, -1.19, 20.26], [-4.11, 4.75, 23.39], [-6.17, 3.56, 24.93], [-6.17, -1.19, 26.79], [-4.11, 4.75, 28.49], [-6.17, 3.56, 30.27], [-6.17, -1.19, 32.04], [-4.15, 4.78, 33.74], [-6.27, 3.15, 35.72], [-5.73, -1.51, 37.72], [-12.33, -2.37, 6.52], [-14.39, -3.56, 8.09], [-14.38, -1.19, 9.91], [-12.33, -2.37, 11.61], [0.0, 0.0, 13.38], [0.0, 2.37, 15.16], [-12.33, -2.37, 16.86], [0.0, 0.0, 18.72], [0.0, 2.37, 20.26], [-12.33, -2.37, 23.39], [0.0, 0.0, 24.93], [0.0, 2.37, 26.79], [-12.33, -2.37, 28.49], [0.0, 0.0, 30.27], [0.0, 2.37, 32.04], [-12.31, -2.3, 33.72], [0.1, 6.76, 35.48], [-0.53, 2.19, 37.65], [-14.39, 1.19, 6.52], [-2.05, 3.56, 8.09], [-2.05, 5.94, 9.91], [-14.39, 1.19, 11.61], [-2.06, 3.56, 13.38], [-2.06, 5.93, 15.16], [-14.39, 1.19, 16.86], [-2.06, 3.56, 18.72], [-2.06, 5.93, 20.26], [-14.39, 1.19, 23.39], [-2.06, 3.56, 24.93], [-2.06, 5.93, 26.79], [-14.39, 1.19, 28.49], [-2.06, 3.56, 30.27], [-2.06, 5.93, 32.04], [-14.39, 1.24, 33.72], [-2.25, 3.33, 35.39], [-1.88, 5.9, 37.11], [-11.4, 1.35, 51.14], [-0.85, 6.32, 51.0], [-12.34, 3.52, 50.55], [-13.2, 1.31, 50.53], [-10.44, 3.58, 49.04], [-11.31, 1.37, 48.82], [-14.21, 2.13, 48.41], [-12.21, 3.49, 48.21], [-12.31, 2.2, 46.84], [-10.31, 3.55, 46.66], [-13.19, -2.8, 46.2], [-14.06, 2.11, 46.01], [-11.29, -2.75, 44.66], [-12.16, 2.17, 44.47], [-0.67, 6.5, 44.02], [-13.04, -2.83, 43.82], [-13.15, 3.01, 42.49], [-11.14, -2.76, 42.25], [-11.18, 1.56, 41.83], [-0.53, 6.48, 41.63], [-12.11, -1.93, 40.2], [-13.01, 2.95, 40.16], [-13.0, 0.15, 39.5], [-10.94, 1.52, 39.57], [-8.52, 4.91, 51.14], [-12.36, -0.8, 51.0], [-9.46, -0.04, 50.55], [-10.32, -2.25, 50.53], [-7.56, 0.02, 49.04], [-8.44, 4.93, 48.82], [-11.33, -1.43, 48.41], [-9.33, -0.07, 48.21], [-9.44, -1.36, 46.84], [-7.43, -0.01, 46.66], [-10.32, 0.76, 46.2], [-11.19, -1.45, 46.01], [-8.41, 0.81, 44.66], [-9.28, -1.39, 44.47], [-12.18, -0.62, 44.01], [-10.17, 0.73, 43.81], [-10.27, -0.56, 42.47], [-8.26, 0.8, 42.26], [-8.3, -1.99, 41.86], [-12.03, -0.64, 41.59], [-9.25, 1.61, 40.24], [-10.09, -0.6, 40.1], [-10.08, 3.71, 39.53], [-8.11, -2.0, 39.6], [-5.64, 1.35, 51.14], [-9.48, 2.76, 51.0], [-6.58, 3.52, 50.55], [-7.45, 1.31, 50.53], [-4.68, 3.58, 49.04], [-5.56, 1.37, 48.82], [-8.45, 2.13, 48.41], [-6.45, 3.49, 48.21], [-6.56, 2.2, 46.84], [-4.55, 3.55, 46.66], [-7.44, 4.32, 46.2], [-8.31, 2.11, 46.01], [-5.53, 4.37, 44.66], [-6.41, 2.17, 44.47], [-9.31, 2.94, 44.01], [-7.29, 4.29, 43.82], [-7.4, 3.01, 42.46], [-5.39, 4.36, 42.28], [-5.42, 1.57, 41.86], [-9.15, 2.92, 41.61], [-6.41, 5.17, 40.31], [-7.24, 2.98, 40.1], [-7.22, 0.16, 39.58], [-5.23, 1.56, 39.58], [-2.77, 4.91, 51.14], [-6.6, -0.8, 51.0], [-3.71, -0.04, 50.55], [-4.57, 4.87, 50.53], [-1.8, 0.02, 49.04], [-2.68, 4.93, 48.82], [-5.58, -1.43, 48.41], [-3.58, -0.07, 48.21], [-3.68, 5.76, 46.84], [-1.67, -0.01, 46.66], [-4.56, 0.76, 46.2], [-5.43, 5.67, 46.01], [-2.66, 0.81, 44.66], [-3.53, 5.73, 44.47], [-6.43, -0.62, 44.02], [-4.41, 0.73, 43.83], [-4.53, -0.55, 42.48], [-2.51, 0.8, 42.27], [-2.55, 5.13, 41.86], [-6.28, -0.63, 41.64], [-3.5, 1.61, 40.22], [-4.38, -0.58, 40.14], [-4.36, 3.72, 39.61], [-2.38, 5.1, 39.57], [-14.28, -2.21, 51.14], [-3.73, 2.76, 51.0], [-0.83, 3.52, 50.55], [-1.69, 1.31, 50.53], [-13.32, 0.02, 49.04], [-14.19, -2.19, 48.82], [-2.7, 2.13, 48.41], [-0.7, 3.49, 48.21], [-0.8, 2.2, 46.84], [-13.18, -0.01, 46.66], [-1.68, 4.32, 46.2], [-2.55, 2.11, 46.01], [-14.17, 0.81, 44.66], [-0.65, 2.17, 44.47], [-3.55, 2.94, 44.03], [-1.53, 4.29, 43.82], [-1.65, 3.01, 42.48], [-14.03, 0.8, 42.27], [-14.05, -1.99, 41.83], [-3.41, 2.92, 41.65], [-0.63, 5.18, 40.21], [-1.53, 2.98, 40.15], [-1.5, 0.16, 39.6], [-13.81, -2.09, 39.58]], "largest_force_eV_per_A": 0.054}, "notes_on_the_results": {"known_limit": "The crystals have begun to react or mix, which the values include, where atoms have lost at least half of their shortest bonds to their own crystal and are bonded to the other: 1 As of Ge₂As₂Te₅ (from Te to Ta). Against measurements of liquid metals on crystals with a gap, this method's works of separation did worse than predicting no change. They are those of ideal, clean faces, and can be many times the measured ones, above all on diamond, SiC and nitrides.", "warnings": ["The Fermi level has reached r²SCAN's own conduction band, whose carriers hold it back, so the barriers are less sure. The edges are read just behind the relaxed atoms.", "The interface has rearranged, moving an atom of As in Ge₂As₂Te₅ by 1.3 Å. The work includes that, and another search could end elsewhere."]}, "run_times": ["structure search with the learned potential PET-MAD and D3 (246 atoms): 357 s on 16 vCPUs (AMD EPYC).", "r²SCAN+rVV10 potentials and edges of a bulk crystal in our DFT code (9 atoms): 10 s on 16 vCPUs (Intel Xeon).", "HSE06 band edges of a bulk crystal in our DFT code (9 atoms): 16 s on 16 vCPUs (Intel Xeon).", "r²SCAN+rVV10 relaxation of a slab in our DFT code, 3 runs (120 to 246 atoms): 96 to 2,231 s each on 16 vCPUs (AMD EPYC).", "r²SCAN+rVV10 single point of a slab in our DFT code (246 atoms): 418 s on 60 vCPUs (AMD EPYC).", "r²SCAN+rVV10 single point of a slab in our DFT code, 2 runs (120 to 126 atoms): 120 to 251 s each on 16 vCPUs (AMD EPYC, Intel Xeon)."]}